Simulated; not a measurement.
{"series": "Thermal ALD on ZrSi₂(021) with Si2H6", "what_changes": "the metal's precursor", "about": "These values are gathered from the members' own records, and the series may have further members that aren't given here. A pair of members is compared in the methods that have both. The methods disagree on it if two put it in opposite orders, each by more than any stated margin, and it's otherwise too close to tell if one is within that margin. Signs are counted likewise. A percentage is null where the mean size is within the margin. Agreement between methods doesn't show that they're right.", "quantities": [{"quantity": "the lowest temperature at which the film grows, limited or not, in K", "methods_and_checks": ["Our own mean-field simulations of thermal ALD on one face of the film, every 25 °C from 50 to 650 °C, with rate constants from plane-wave DFT: rev-vdW-DF2's structures and vibrations, and each functional's single points. The model has only the film's own surface and buries free carbon only where a quantity says so, so it can miss the decomposition that ends a real window. It assumes that by-products never return, so that an uphill cycle can run, that a dose of Si or B limits itself, and that just one layer of a compound film can react in a cycle, and mixes freely. It also assumes that H and a co-reactant's own species don't crowd the precursor's, though in DFT's layers they do. Many windows rest on that, so a note gives rev-vdW-DF2's value with shared crowding where it differs. Each cycle has its own list of steps, whose choice can change a carbon-bearing precursor's growth hundreds of times, and decide whether there is any. A full layer can jam, since a step's products need their whole size in it, which can give a false lack of growth. Growth can be very sensitive to those sizes: making one residue 7% smaller cut one cycle's a hundredfold, and giving fragments that differ only in H their own sizes, in place of one, moved some onsets by over 200 K, in several functionals alike. Growth counts as the film's where it's near its composition, the precursor doesn't go on depositing with its residues, and no one foreign solid stays favoured, with over one atom a nm² of its foreign elements on the face, through all the doses (in unlimited growth, the precursor's) of the last cycle, or of most of the last ones where they swing. One usually is after some dose, so a real film may be impure. Growth doesn't count as self-limited where a longer dose of the precursor, or of a co-reactant with Al or Zn, was found to raise the deposit steeply, to several layers. All four functionals put every checked deposition from a halide, a carbonyl or RuO4 too far uphill, by about half of its enthalpy's mean size, so a lack of growth, or etching, may be false even where they agree. This model missed our pass mark against published processes (70% of each outcome right, and temperatures within 50 K, better than guessing their median and 75% in order). So did an earlier version, whose cases guided its changes. It ran at its own doses, on flat faces, and is fitted to no case, but wasn't built blind to any. Growth counted, self-limited or not, at any temperature that the paper tried, unless one foreign solid stayed favoured. The figures are rev-vdW-DF2's. Its new cases are too few for a pass. Of 6 processes that grew the metal, it grew it in 3, but all of those are just old cases with one more dose. In 6 that grew an oxide or a nitride, it grew no metal, but nothing else either. For 7 precursors, its temperatures of decomposition were a mean 219 K from the published ones (42% of the absolute temperature; +162 K with its sign), or 120 K (23%; +40 K) if their carbon can become graphite, against 85 K for guessing their median. Many of the published ones are only upper bounds, and one is disputed. On the old cases, which are no test of the changes, it grew the metal in 19 of the 24 that did (RPBE in 4, and rev-vdW-DF2 in 2 if every adsorbate crowds every other), and wrongly in 3 of the 11 that didn't. It was off by 78 K (16%; +58 K) in 18 lowest reported temperatures of growth, against 47 K for guessing, and by 267 K (50%; +255 K) in 8 of decomposition, or 126 K (24%; +37 K) with graphite, against 86 K. Temperatures outside 50 to 650 °C count as those ends, and without graphite 9 of the 15 precursors didn't decompose below 650 °C. Most of the processes that grew the metal burn the ligands of Ru, Rh or Ir, and none confirms the model's growth from a chloride, or of a silicide or an aluminide. The model also missed our pass mark on published processes for Co, Cu, Ni, Pt, W and four nitrides, with no silicide or aluminide among them. They were listed beforehand, but the model was then changed after runs on closely related cycles, and a few weren't calculated. In rev-vdW-DF2 it grew the metal in 13 of 15 that did (7 if every adsorbate crowds every other, and 4 in RPBE), though two of those were only a Cu precursor's own decomposition. The count stayed at 13 until more of nitrogen's steps were added, which made it 14, but that came after these results had been seen, so the gain is no test. It grew the metal in just 2 of 12 more that had been set aside as poorer tests. It grew a conducting nitride in 2 of 10 that did, and only from 450 °C. Of 28 that gave an oxide, another nitride or nothing, it wrongly grew the conductor in 11 (4 with that crowding), and nothing in 14. With O₂ or O₃ as the only co-reactant, all 12 processes of Co, Cu, Ni and W really gave oxides, but it gave the metal in 7. It was off by a mean 122 K (23% of the absolute temperature; +89 K with its sign) in 11 lowest reported temperatures of growth, most of all on the nitrides, against 79 K for guessing their median. In 11 temperatures of decomposition, many only bounds and none on Cu or Ni, it was off by 264 K (51%; +264 K), or 135 K (26%; +84 K) with graphite, against 66 K. Those figures count as 650 °C the 2 that didn't grow below that, and the 7 that didn't decompose (1 with graphite)."], "members": [{"member": "Zr(CH3)2Cp2", "note": "None up to 923 K in rev-vdW-DF2, r²SCAN+rVV10, optB88-vdW and RPBE. The precursor's carbon has no sink in the model's main runs, so any that stays shuts the face, and limits the growth by assumption. A lack of deposition by the precursor alone, or a window's upper end, is therefore no sign that it's stable. In the other limit, if its carbon can also become graphite with no barrier, which may be too easy, the precursor alone first goes on depositing at 500 °C in rev-vdW-DF2."}, {"member": "Zr(CH3O)(MeCp)2(CH3)", "note": "None up to 923 K in rev-vdW-DF2, r²SCAN+rVV10, optB88-vdW and RPBE. The precursor's carbon has no sink in the model's main runs, so any that stays shuts the face, and limits the growth by assumption. A lack of deposition by the precursor alone, or a window's upper end, is therefore no sign that it's stable. In the other limit, if its carbon can also become graphite with no barrier, which may be too easy, the precursor alone first goes on depositing at 500 °C in rev-vdW-DF2."}, {"member": "Zr(N(CH3)2)3Cp", "note": "None up to 923 K in rev-vdW-DF2, r²SCAN+rVV10, optB88-vdW and RPBE. The precursor's carbon has no sink in the model's main runs, so any that stays shuts the face, and limits the growth by assumption. A lack of deposition by the precursor alone, or a window's upper end, is therefore no sign that it's stable. In the other limit, if its carbon can also become graphite with no barrier, which may be too easy, the precursor alone still stops up to 650 °C in rev-vdW-DF2. Other residues, or fragments that don't reach bare C, can still shut the face, so that is no sign of stability either."}, {"member": "Zr(N(CH3)2)4", "note": "None up to 923 K in rev-vdW-DF2, r²SCAN+rVV10, optB88-vdW and RPBE. The cycles already deposit from 448 K in rev-vdW-DF2 (solid Si3N4), 473 K in r²SCAN+rVV10 (solid Si3N4) and 473 K in optB88-vdW (solid Si3N4), and only the favouring of that solid keeps this from counting. How much of it would form wasn't calculated. Any metal from the precursor by itself grows at this compound face's rates, though it would soon cover the face, so such growth may be false. The precursor's carbon has no sink in the model's main runs, so any that stays shuts the face, and limits the growth by assumption. A lack of deposition by the precursor alone, or a window's upper end, is therefore no sign that it's stable. In the other limit, if its carbon can also become graphite with no barrier, which may be too easy, the precursor alone first goes on depositing at 225 °C in rev-vdW-DF2. Growth counts as self-limited at 325 to 375 °C in rev-vdW-DF2; 375 to 550 °C in r²SCAN+rVV10; 375 °C in optB88-vdW, though it's unlimited at a lower temperature. Only thresholds tell the two apart, so it may still rise in step with the dose. Near or below the simulated amounts of N*, DFT's layers rebuild the face or react, so their saturation is unsure, and a real face may go on reacting."}, {"member": "ZrBr4", "note": "None up to 923 K in RPBE. With shared crowding, 723 K. ", "rev-vdW-DF2": 648.0, "r²SCAN+rVV10": 723.0, "optB88-vdW": 648.0}, {"member": "ZrCl4", "note": "None up to 923 K in RPBE. With shared crowding, 798 K. Whether the film grows up to 400 °C in rev-vdW-DF2 is reversed if a metal atom can join or leave the film with one halogen, as at a kink.", "rev-vdW-DF2": 698.0, "r²SCAN+rVV10": 798.0, "optB88-vdW": 673.0}, {"member": "ZrCp2Cl2", "note": "None up to 923 K in rev-vdW-DF2, r²SCAN+rVV10, optB88-vdW and RPBE. The precursor's carbon has no sink in the model's main runs, so any that stays shuts the face, and limits the growth by assumption. A lack of deposition by the precursor alone, or a window's upper end, is therefore no sign that it's stable. In the other limit, if its carbon can also become graphite with no barrier, which may be too easy, the precursor alone first goes on depositing at 400 °C in rev-vdW-DF2."}, {"member": "ZrCpCl3", "note": "None up to 923 K in rev-vdW-DF2, r²SCAN+rVV10, optB88-vdW and RPBE. The precursor's carbon has no sink in the model's main runs, so any that stays shuts the face, and limits the growth by assumption. A lack of deposition by the precursor alone, or a window's upper end, is therefore no sign that it's stable. In the other limit, if its carbon can also become graphite with no barrier, which may be too easy, the precursor alone first goes on depositing at 450 °C in rev-vdW-DF2."}, {"member": "ZrF4", "note": "None up to 923 K in RPBE. With shared crowding, 823 K. In rev-vdW-DF2 ZrF4's dose is over 10,000 times its vapour pressure at 50 to 225 °C, so it would probably just condense there. The model doesn't let it, so any growth there may be false.", "rev-vdW-DF2": 598.0, "r²SCAN+rVV10": 623.0, "optB88-vdW": 598.0}, {"member": "ZrI4", "note": "None up to 923 K in RPBE. With shared crowding, 648 K. ", "rev-vdW-DF2": 573.0, "r²SCAN+rVV10": 698.0, "optB88-vdW": 573.0}], "agreement": {"all methods": {"on_each_member's_sign": {"agree": 4, "disagree": 0}, "on_each_pair's_order": {"agree": 3, "disagree": 0, "too_close_to_tell": 3}}, "r²SCAN+rVV10 against rev-vdW-DF2": {"on_each_member's_sign": {"agree": 4, "disagree": 0}, "on_each_pair's_order": {"agree": 4, "disagree": 0, "too_close_to_tell": 2}, "mean_difference": 81.2, "mean_absolute_difference_as_percent_of_the_mean_size": 12.9, "mean_absolute_difference_in_changes_between_members_as_percent_of_their_mean_size": 76.5}, "optB88-vdW against rev-vdW-DF2": {"on_each_member's_sign": {"agree": 4, "disagree": 0}, "on_each_pair's_order": {"agree": 4, "disagree": 0, "too_close_to_tell": 2}, "mean_difference": -6.25, "mean_absolute_difference_as_percent_of_the_mean_size": 1.0, "mean_absolute_difference_in_changes_between_members_as_percent_of_their_mean_size": 17.6}}}, {"quantity": "the lowest temperature at which one dose of the precursor by itself leaves a C atom a nm² in broken ligands, in K", "methods_and_checks": ["Our own mean-field simulations of thermal ALD on one face of the film, every 25 °C from 50 to 650 °C, with rate constants from plane-wave DFT: rev-vdW-DF2's structures and vibrations, and each functional's single points. The model has only the film's own surface and buries free carbon only where a quantity says so, so it can miss the decomposition that ends a real window. It assumes that by-products never return, so that an uphill cycle can run, that a dose of Si or B limits itself, and that just one layer of a compound film can react in a cycle, and mixes freely. It also assumes that H and a co-reactant's own species don't crowd the precursor's, though in DFT's layers they do. Many windows rest on that, so a note gives rev-vdW-DF2's value with shared crowding where it differs. Each cycle has its own list of steps, whose choice can change a carbon-bearing precursor's growth hundreds of times, and decide whether there is any. A full layer can jam, since a step's products need their whole size in it, which can give a false lack of growth. Growth can be very sensitive to those sizes: making one residue 7% smaller cut one cycle's a hundredfold, and giving fragments that differ only in H their own sizes, in place of one, moved some onsets by over 200 K, in several functionals alike. Growth counts as the film's where it's near its composition, the precursor doesn't go on depositing with its residues, and no one foreign solid stays favoured, with over one atom a nm² of its foreign elements on the face, through all the doses (in unlimited growth, the precursor's) of the last cycle, or of most of the last ones where they swing. One usually is after some dose, so a real film may be impure. Growth doesn't count as self-limited where a longer dose of the precursor, or of a co-reactant with Al or Zn, was found to raise the deposit steeply, to several layers. All four functionals put every checked deposition from a halide, a carbonyl or RuO4 too far uphill, by about half of its enthalpy's mean size, so a lack of growth, or etching, may be false even where they agree. This model missed our pass mark against published processes (70% of each outcome right, and temperatures within 50 K, better than guessing their median and 75% in order). So did an earlier version, whose cases guided its changes. It ran at its own doses, on flat faces, and is fitted to no case, but wasn't built blind to any. Growth counted, self-limited or not, at any temperature that the paper tried, unless one foreign solid stayed favoured. The figures are rev-vdW-DF2's. Its new cases are too few for a pass. Of 6 processes that grew the metal, it grew it in 3, but all of those are just old cases with one more dose. In 6 that grew an oxide or a nitride, it grew no metal, but nothing else either. For 7 precursors, its temperatures of decomposition were a mean 219 K from the published ones (42% of the absolute temperature; +162 K with its sign), or 120 K (23%; +40 K) if their carbon can become graphite, against 85 K for guessing their median. Many of the published ones are only upper bounds, and one is disputed. On the old cases, which are no test of the changes, it grew the metal in 19 of the 24 that did (RPBE in 4, and rev-vdW-DF2 in 2 if every adsorbate crowds every other), and wrongly in 3 of the 11 that didn't. It was off by 78 K (16%; +58 K) in 18 lowest reported temperatures of growth, against 47 K for guessing, and by 267 K (50%; +255 K) in 8 of decomposition, or 126 K (24%; +37 K) with graphite, against 86 K. Temperatures outside 50 to 650 °C count as those ends, and without graphite 9 of the 15 precursors didn't decompose below 650 °C. Most of the processes that grew the metal burn the ligands of Ru, Rh or Ir, and none confirms the model's growth from a chloride, or of a silicide or an aluminide. The model also missed our pass mark on published processes for Co, Cu, Ni, Pt, W and four nitrides, with no silicide or aluminide among them. They were listed beforehand, but the model was then changed after runs on closely related cycles, and a few weren't calculated. In rev-vdW-DF2 it grew the metal in 13 of 15 that did (7 if every adsorbate crowds every other, and 4 in RPBE), though two of those were only a Cu precursor's own decomposition. The count stayed at 13 until more of nitrogen's steps were added, which made it 14, but that came after these results had been seen, so the gain is no test. It grew the metal in just 2 of 12 more that had been set aside as poorer tests. It grew a conducting nitride in 2 of 10 that did, and only from 450 °C. Of 28 that gave an oxide, another nitride or nothing, it wrongly grew the conductor in 11 (4 with that crowding), and nothing in 14. With O₂ or O₃ as the only co-reactant, all 12 processes of Co, Cu, Ni and W really gave oxides, but it gave the metal in 7. It was off by a mean 122 K (23% of the absolute temperature; +89 K with its sign) in 11 lowest reported temperatures of growth, most of all on the nitrides, against 79 K for guessing their median. In 11 temperatures of decomposition, many only bounds and none on Cu or Ni, it was off by 264 K (51%; +264 K), or 135 K (26%; +84 K) with graphite, against 66 K. Those figures count as 650 °C the 2 that didn't grow below that, and the 7 that didn't decompose (1 with graphite)."], "members": [{"member": "Zr(CH3)2Cp2", "note": "None up to 923 K in RPBE. Perhaps lower in rev-vdW-DF2, r²SCAN+rVV10 and optB88-vdW. The precursor's carbon has no sink in the model's main runs, so any that stays shuts the face, and limits the growth by assumption. A lack of deposition by the precursor alone, or a window's upper end, is therefore no sign that it's stable. In the other limit, if its carbon can also become graphite with no barrier, which may be too easy, the precursor alone first goes on depositing at 500 °C in rev-vdW-DF2.", "rev-vdW-DF2": 323.0, "r²SCAN+rVV10": 323.0, "optB88-vdW": 323.0}, {"member": "Zr(CH3O)(MeCp)2(CH3)", "note": "None up to 923 K in RPBE. Perhaps lower in rev-vdW-DF2, r²SCAN+rVV10 and optB88-vdW. With shared crowding, 398 K. The precursor's carbon has no sink in the model's main runs, so any that stays shuts the face, and limits the growth by assumption. A lack of deposition by the precursor alone, or a window's upper end, is therefore no sign that it's stable. In the other limit, if its carbon can also become graphite with no barrier, which may be too easy, the precursor alone first goes on depositing at 500 °C in rev-vdW-DF2.", "rev-vdW-DF2": 323.0, "r²SCAN+rVV10": 323.0, "optB88-vdW": 323.0}, {"member": "Zr(N(CH3)2)3Cp", "note": "None up to 923 K in RPBE. Perhaps lower in rev-vdW-DF2. With shared crowding, 373 K. The precursor's carbon has no sink in the model's main runs, so any that stays shuts the face, and limits the growth by assumption. A lack of deposition by the precursor alone, or a window's upper end, is therefore no sign that it's stable. In the other limit, if its carbon can also become graphite with no barrier, which may be too easy, the precursor alone still stops up to 650 °C in rev-vdW-DF2. Other residues, or fragments that don't reach bare C, can still shut the face, so that is no sign of stability either.", "rev-vdW-DF2": 323.0, "r²SCAN+rVV10": 348.0, "optB88-vdW": 348.0}, {"member": "Zr(N(CH3)2)4", "note": "None up to 923 K in RPBE. Perhaps lower in rev-vdW-DF2, r²SCAN+rVV10 and optB88-vdW. Any metal from the precursor by itself grows at this compound face's rates, though it would soon cover the face, so such growth may be false. The precursor's carbon has no sink in the model's main runs, so any that stays shuts the face, and limits the growth by assumption. A lack of deposition by the precursor alone, or a window's upper end, is therefore no sign that it's stable. In the other limit, if its carbon can also become graphite with no barrier, which may be too easy, the precursor alone first goes on depositing at 225 °C in rev-vdW-DF2. Near or below the simulated amounts of N*, DFT's layers rebuild the face or react, so their saturation is unsure, and a real face may go on reacting.", "rev-vdW-DF2": 323.0, "r²SCAN+rVV10": 323.0, "optB88-vdW": 323.0}, {"member": "ZrCp2Cl2", "note": "None up to 923 K in RPBE. Perhaps lower in rev-vdW-DF2, r²SCAN+rVV10 and optB88-vdW. The precursor's carbon has no sink in the model's main runs, so any that stays shuts the face, and limits the growth by assumption. A lack of deposition by the precursor alone, or a window's upper end, is therefore no sign that it's stable. In the other limit, if its carbon can also become graphite with no barrier, which may be too easy, the precursor alone first goes on depositing at 400 °C in rev-vdW-DF2.", "rev-vdW-DF2": 323.0, "r²SCAN+rVV10": 323.0, "optB88-vdW": 323.0}, {"member": "ZrCpCl3", "note": "None up to 923 K in RPBE. With shared crowding, 648 K. The precursor's carbon has no sink in the model's main runs, so any that stays shuts the face, and limits the growth by assumption. A lack of deposition by the precursor alone, or a window's upper end, is therefore no sign that it's stable. In the other limit, if its carbon can also become graphite with no barrier, which may be too easy, the precursor alone first goes on depositing at 450 °C in rev-vdW-DF2.", "rev-vdW-DF2": 623.0, "r²SCAN+rVV10": 673.0, "optB88-vdW": 623.0}], "agreement": {"all methods": {"on_each_member's_sign": {"agree": 6, "disagree": 0}, "on_each_pair's_order": {"agree": 5, "disagree": 0, "too_close_to_tell": 10}}, "r²SCAN+rVV10 against rev-vdW-DF2": {"on_each_member's_sign": {"agree": 6, "disagree": 0}, "on_each_pair's_order": {"agree": 5, "disagree": 0, "too_close_to_tell": 10}, "mean_difference": 12.5, "mean_absolute_difference_as_percent_of_the_mean_size": 3.4, "mean_absolute_difference_in_changes_between_members_as_percent_of_their_mean_size": 21.7}, "optB88-vdW against rev-vdW-DF2": {"on_each_member's_sign": {"agree": 6, "disagree": 0}, "on_each_pair's_order": {"agree": 5, "disagree": 0, "too_close_to_tell": 10}, "mean_difference": 4.17, "mean_absolute_difference_as_percent_of_the_mean_size": 1.1, "mean_absolute_difference_in_changes_between_members_as_percent_of_their_mean_size": 8.3}}}, {"quantity": "the lowest temperature at which the precursor by itself goes on depositing if its carbon can also become graphite with no barrier, in K", "methods_and_checks": ["Our own mean-field simulations of thermal ALD on one face of the film, every 25 °C from 50 to 650 °C, with rate constants from plane-wave DFT: rev-vdW-DF2's structures and vibrations, and each functional's single points. The model has only the film's own surface and buries free carbon only where a quantity says so, so it can miss the decomposition that ends a real window. It assumes that by-products never return, so that an uphill cycle can run, that a dose of Si or B limits itself, and that just one layer of a compound film can react in a cycle, and mixes freely. It also assumes that H and a co-reactant's own species don't crowd the precursor's, though in DFT's layers they do. Many windows rest on that, so a note gives rev-vdW-DF2's value with shared crowding where it differs. Each cycle has its own list of steps, whose choice can change a carbon-bearing precursor's growth hundreds of times, and decide whether there is any. A full layer can jam, since a step's products need their whole size in it, which can give a false lack of growth. Growth can be very sensitive to those sizes: making one residue 7% smaller cut one cycle's a hundredfold, and giving fragments that differ only in H their own sizes, in place of one, moved some onsets by over 200 K, in several functionals alike. Growth counts as the film's where it's near its composition, the precursor doesn't go on depositing with its residues, and no one foreign solid stays favoured, with over one atom a nm² of its foreign elements on the face, through all the doses (in unlimited growth, the precursor's) of the last cycle, or of most of the last ones where they swing. One usually is after some dose, so a real film may be impure. Growth doesn't count as self-limited where a longer dose of the precursor, or of a co-reactant with Al or Zn, was found to raise the deposit steeply, to several layers. All four functionals put every checked deposition from a halide, a carbonyl or RuO4 too far uphill, by about half of its enthalpy's mean size, so a lack of growth, or etching, may be false even where they agree. This model missed our pass mark against published processes (70% of each outcome right, and temperatures within 50 K, better than guessing their median and 75% in order). So did an earlier version, whose cases guided its changes. It ran at its own doses, on flat faces, and is fitted to no case, but wasn't built blind to any. Growth counted, self-limited or not, at any temperature that the paper tried, unless one foreign solid stayed favoured. The figures are rev-vdW-DF2's. Its new cases are too few for a pass. Of 6 processes that grew the metal, it grew it in 3, but all of those are just old cases with one more dose. In 6 that grew an oxide or a nitride, it grew no metal, but nothing else either. For 7 precursors, its temperatures of decomposition were a mean 219 K from the published ones (42% of the absolute temperature; +162 K with its sign), or 120 K (23%; +40 K) if their carbon can become graphite, against 85 K for guessing their median. Many of the published ones are only upper bounds, and one is disputed. On the old cases, which are no test of the changes, it grew the metal in 19 of the 24 that did (RPBE in 4, and rev-vdW-DF2 in 2 if every adsorbate crowds every other), and wrongly in 3 of the 11 that didn't. It was off by 78 K (16%; +58 K) in 18 lowest reported temperatures of growth, against 47 K for guessing, and by 267 K (50%; +255 K) in 8 of decomposition, or 126 K (24%; +37 K) with graphite, against 86 K. Temperatures outside 50 to 650 °C count as those ends, and without graphite 9 of the 15 precursors didn't decompose below 650 °C. Most of the processes that grew the metal burn the ligands of Ru, Rh or Ir, and none confirms the model's growth from a chloride, or of a silicide or an aluminide. The model also missed our pass mark on published processes for Co, Cu, Ni, Pt, W and four nitrides, with no silicide or aluminide among them. They were listed beforehand, but the model was then changed after runs on closely related cycles, and a few weren't calculated. In rev-vdW-DF2 it grew the metal in 13 of 15 that did (7 if every adsorbate crowds every other, and 4 in RPBE), though two of those were only a Cu precursor's own decomposition. The count stayed at 13 until more of nitrogen's steps were added, which made it 14, but that came after these results had been seen, so the gain is no test. It grew the metal in just 2 of 12 more that had been set aside as poorer tests. It grew a conducting nitride in 2 of 10 that did, and only from 450 °C. Of 28 that gave an oxide, another nitride or nothing, it wrongly grew the conductor in 11 (4 with that crowding), and nothing in 14. With O₂ or O₃ as the only co-reactant, all 12 processes of Co, Cu, Ni and W really gave oxides, but it gave the metal in 7. It was off by a mean 122 K (23% of the absolute temperature; +89 K with its sign) in 11 lowest reported temperatures of growth, most of all on the nitrides, against 79 K for guessing their median. In 11 temperatures of decomposition, many only bounds and none on Cu or Ni, it was off by 264 K (51%; +264 K), or 135 K (26%; +84 K) with graphite, against 66 K. Those figures count as 650 °C the 2 that didn't grow below that, and the 7 that didn't decompose (1 with graphite)."], "members": [{"member": "Zr(CH3)2Cp2", "note": "No temperature can be given in RPBE. The precursor's carbon has no sink in the model's main runs, so any that stays shuts the face, and limits the growth by assumption. A lack of deposition by the precursor alone, or a window's upper end, is therefore no sign that it's stable. In the other limit, if its carbon can also become graphite with no barrier, which may be too easy, the precursor alone first goes on depositing at 500 °C in rev-vdW-DF2.", "rev-vdW-DF2": 773.0, "r²SCAN+rVV10": 798.0, "optB88-vdW": 748.0}, {"member": "Zr(CH3O)(MeCp)2(CH3)", "note": "No temperature can be given in RPBE. With shared crowding, 798 K. The precursor's carbon has no sink in the model's main runs, so any that stays shuts the face, and limits the growth by assumption. A lack of deposition by the precursor alone, or a window's upper end, is therefore no sign that it's stable. In the other limit, if its carbon can also become graphite with no barrier, which may be too easy, the precursor alone first goes on depositing at 500 °C in rev-vdW-DF2.", "rev-vdW-DF2": 773.0, "r²SCAN+rVV10": 848.0, "optB88-vdW": 798.0}, {"member": "Zr(N(CH3)2)3Cp", "note": "No temperature can be given in rev-vdW-DF2 and RPBE. The precursor's carbon has no sink in the model's main runs, so any that stays shuts the face, and limits the growth by assumption. A lack of deposition by the precursor alone, or a window's upper end, is therefore no sign that it's stable. In the other limit, if its carbon can also become graphite with no barrier, which may be too easy, the precursor alone still stops up to 650 °C in rev-vdW-DF2. Other residues, or fragments that don't reach bare C, can still shut the face, so that is no sign of stability either.", "r²SCAN+rVV10": 823.0, "optB88-vdW": 748.0}, {"member": "Zr(N(CH3)2)4", "note": "No temperature can be given in RPBE. With shared crowding, 748 K. Any metal from the precursor by itself grows at this compound face's rates, though it would soon cover the face, so such growth may be false. The precursor's carbon has no sink in the model's main runs, so any that stays shuts the face, and limits the growth by assumption. A lack of deposition by the precursor alone, or a window's upper end, is therefore no sign that it's stable. In the other limit, if its carbon can also become graphite with no barrier, which may be too easy, the precursor alone first goes on depositing at 225 °C in rev-vdW-DF2. Near or below the simulated amounts of N*, DFT's layers rebuild the face or react, so their saturation is unsure, and a real face may go on reacting.", "rev-vdW-DF2": 498.0, "r²SCAN+rVV10": 548.0, "optB88-vdW": 498.0}, {"member": "ZrCp2Cl2", "note": "No temperature can be given in RPBE. The precursor's carbon has no sink in the model's main runs, so any that stays shuts the face, and limits the growth by assumption. A lack of deposition by the precursor alone, or a window's upper end, is therefore no sign that it's stable. In the other limit, if its carbon can also become graphite with no barrier, which may be too easy, the precursor alone first goes on depositing at 400 °C in rev-vdW-DF2.", "rev-vdW-DF2": 673.0, "r²SCAN+rVV10": 723.0, "optB88-vdW": 673.0}, {"member": "ZrCpCl3", "note": "No temperature can be given in RPBE. With shared crowding, 748 K. The precursor's carbon has no sink in the model's main runs, so any that stays shuts the face, and limits the growth by assumption. A lack of deposition by the precursor alone, or a window's upper end, is therefore no sign that it's stable. In the other limit, if its carbon can also become graphite with no barrier, which may be too easy, the precursor alone first goes on depositing at 450 °C in rev-vdW-DF2.", "rev-vdW-DF2": 723.0, "r²SCAN+rVV10": 773.0, "optB88-vdW": 698.0}], "agreement": {"all methods": {"on_each_member's_sign": {"agree": 6, "disagree": 0}, "on_each_pair's_order": {"agree": 10, "disagree": 0, "too_close_to_tell": 5}}, "optB88-vdW against r²SCAN+rVV10": {"on_each_member's_sign": {"agree": 6, "disagree": 0}, "on_each_pair's_order": {"agree": 11, "disagree": 0, "too_close_to_tell": 4}, "mean_difference": -58.3, "mean_absolute_difference_as_percent_of_the_mean_size": 7.8, "mean_absolute_difference_in_changes_between_members_as_percent_of_their_mean_size": 11.0}, "rev-vdW-DF2 against r²SCAN+rVV10": {"on_each_member's_sign": {"agree": 5, "disagree": 0}, "on_each_pair's_order": {"agree": 8, "disagree": 0, "too_close_to_tell": 2}, "mean_absolute_difference_as_percent_of_the_mean_size": 6.8, "mean_absolute_difference_in_changes_between_members_as_percent_of_their_mean_size": 14.8}}}, {"quantity": "the width of the film's window of self-limited growth up to 400 °C, in K (25 for each temperature in it)", "methods_and_checks": ["Our own mean-field simulations of thermal ALD on one face of the film, every 25 °C from 50 to 650 °C, with rate constants from plane-wave DFT: rev-vdW-DF2's structures and vibrations, and each functional's single points. The model has only the film's own surface and buries free carbon only where a quantity says so, so it can miss the decomposition that ends a real window. It assumes that by-products never return, so that an uphill cycle can run, that a dose of Si or B limits itself, and that just one layer of a compound film can react in a cycle, and mixes freely. It also assumes that H and a co-reactant's own species don't crowd the precursor's, though in DFT's layers they do. Many windows rest on that, so a note gives rev-vdW-DF2's value with shared crowding where it differs. Each cycle has its own list of steps, whose choice can change a carbon-bearing precursor's growth hundreds of times, and decide whether there is any. A full layer can jam, since a step's products need their whole size in it, which can give a false lack of growth. Growth can be very sensitive to those sizes: making one residue 7% smaller cut one cycle's a hundredfold, and giving fragments that differ only in H their own sizes, in place of one, moved some onsets by over 200 K, in several functionals alike. Growth counts as the film's where it's near its composition, the precursor doesn't go on depositing with its residues, and no one foreign solid stays favoured, with over one atom a nm² of its foreign elements on the face, through all the doses (in unlimited growth, the precursor's) of the last cycle, or of most of the last ones where they swing. One usually is after some dose, so a real film may be impure. Growth doesn't count as self-limited where a longer dose of the precursor, or of a co-reactant with Al or Zn, was found to raise the deposit steeply, to several layers. All four functionals put every checked deposition from a halide, a carbonyl or RuO4 too far uphill, by about half of its enthalpy's mean size, so a lack of growth, or etching, may be false even where they agree. This model missed our pass mark against published processes (70% of each outcome right, and temperatures within 50 K, better than guessing their median and 75% in order). So did an earlier version, whose cases guided its changes. It ran at its own doses, on flat faces, and is fitted to no case, but wasn't built blind to any. Growth counted, self-limited or not, at any temperature that the paper tried, unless one foreign solid stayed favoured. The figures are rev-vdW-DF2's. Its new cases are too few for a pass. Of 6 processes that grew the metal, it grew it in 3, but all of those are just old cases with one more dose. In 6 that grew an oxide or a nitride, it grew no metal, but nothing else either. For 7 precursors, its temperatures of decomposition were a mean 219 K from the published ones (42% of the absolute temperature; +162 K with its sign), or 120 K (23%; +40 K) if their carbon can become graphite, against 85 K for guessing their median. Many of the published ones are only upper bounds, and one is disputed. On the old cases, which are no test of the changes, it grew the metal in 19 of the 24 that did (RPBE in 4, and rev-vdW-DF2 in 2 if every adsorbate crowds every other), and wrongly in 3 of the 11 that didn't. It was off by 78 K (16%; +58 K) in 18 lowest reported temperatures of growth, against 47 K for guessing, and by 267 K (50%; +255 K) in 8 of decomposition, or 126 K (24%; +37 K) with graphite, against 86 K. Temperatures outside 50 to 650 °C count as those ends, and without graphite 9 of the 15 precursors didn't decompose below 650 °C. Most of the processes that grew the metal burn the ligands of Ru, Rh or Ir, and none confirms the model's growth from a chloride, or of a silicide or an aluminide. The model also missed our pass mark on published processes for Co, Cu, Ni, Pt, W and four nitrides, with no silicide or aluminide among them. They were listed beforehand, but the model was then changed after runs on closely related cycles, and a few weren't calculated. In rev-vdW-DF2 it grew the metal in 13 of 15 that did (7 if every adsorbate crowds every other, and 4 in RPBE), though two of those were only a Cu precursor's own decomposition. The count stayed at 13 until more of nitrogen's steps were added, which made it 14, but that came after these results had been seen, so the gain is no test. It grew the metal in just 2 of 12 more that had been set aside as poorer tests. It grew a conducting nitride in 2 of 10 that did, and only from 450 °C. Of 28 that gave an oxide, another nitride or nothing, it wrongly grew the conductor in 11 (4 with that crowding), and nothing in 14. With O₂ or O₃ as the only co-reactant, all 12 processes of Co, Cu, Ni and W really gave oxides, but it gave the metal in 7. It was off by a mean 122 K (23% of the absolute temperature; +89 K with its sign) in 11 lowest reported temperatures of growth, most of all on the nitrides, against 79 K for guessing their median. In 11 temperatures of decomposition, many only bounds and none on Cu or Ni, it was off by 264 K (51%; +264 K), or 135 K (26%; +84 K) with graphite, against 66 K. Those figures count as 650 °C the 2 that didn't grow below that, and the 7 that didn't decompose (1 with graphite)."], "members": [{"member": "Zr(CH3)2Cp2", "note": "The precursor's carbon has no sink in the model's main runs, so any that stays shuts the face, and limits the growth by assumption. A lack of deposition by the precursor alone, or a window's upper end, is therefore no sign that it's stable. In the other limit, if its carbon can also become graphite with no barrier, which may be too easy, the precursor alone first goes on depositing at 500 °C in rev-vdW-DF2.", "rev-vdW-DF2": 0.0, "r²SCAN+rVV10": 0.0, "optB88-vdW": 0.0, "RPBE": 0.0}, {"member": "Zr(CH3O)(MeCp)2(CH3)", "note": "The precursor's carbon has no sink in the model's main runs, so any that stays shuts the face, and limits the growth by assumption. A lack of deposition by the precursor alone, or a window's upper end, is therefore no sign that it's stable. In the other limit, if its carbon can also become graphite with no barrier, which may be too easy, the precursor alone first goes on depositing at 500 °C in rev-vdW-DF2.", "rev-vdW-DF2": 0.0, "r²SCAN+rVV10": 0.0, "optB88-vdW": 0.0, "RPBE": 0.0}, {"member": "Zr(N(CH3)2)3Cp", "note": "The precursor's carbon has no sink in the model's main runs, so any that stays shuts the face, and limits the growth by assumption. A lack of deposition by the precursor alone, or a window's upper end, is therefore no sign that it's stable. In the other limit, if its carbon can also become graphite with no barrier, which may be too easy, the precursor alone still stops up to 650 °C in rev-vdW-DF2. Other residues, or fragments that don't reach bare C, can still shut the face, so that is no sign of stability either.", "rev-vdW-DF2": 0.0, "r²SCAN+rVV10": 0.0, "optB88-vdW": 0.0, "RPBE": 0.0}, {"member": "Zr(N(CH3)2)4", "note": "Any metal from the precursor by itself grows at this compound face's rates, though it would soon cover the face, so such growth may be false. The precursor's carbon has no sink in the model's main runs, so any that stays shuts the face, and limits the growth by assumption. A lack of deposition by the precursor alone, or a window's upper end, is therefore no sign that it's stable. In the other limit, if its carbon can also become graphite with no barrier, which may be too easy, the precursor alone first goes on depositing at 225 °C in rev-vdW-DF2. Growth counts as self-limited at 325 to 375 °C in rev-vdW-DF2; 375 to 550 °C in r²SCAN+rVV10; 375 °C in optB88-vdW, though it's unlimited at a lower temperature. Only thresholds tell the two apart, so it may still rise in step with the dose. Near or below the simulated amounts of N*, DFT's layers rebuild the face or react, so their saturation is unsure, and a real face may go on reacting.", "rev-vdW-DF2": 0.0, "r²SCAN+rVV10": 0.0, "optB88-vdW": 0.0, "RPBE": 0.0}, {"member": "ZrBr4", "note": "With shared crowding, 0 K. ", "r²SCAN+rVV10": 0.0, "RPBE": 0.0}, {"member": "ZrCl4", "note": "Whether the film grows up to 400 °C in rev-vdW-DF2 is reversed if a metal atom can join or leave the film with one halogen, as at a kink.", "rev-vdW-DF2": 0.0, "r²SCAN+rVV10": 0.0, "RPBE": 0.0}, {"member": "ZrCp2Cl2", "note": "The precursor's carbon has no sink in the model's main runs, so any that stays shuts the face, and limits the growth by assumption. A lack of deposition by the precursor alone, or a window's upper end, is therefore no sign that it's stable. In the other limit, if its carbon can also become graphite with no barrier, which may be too easy, the precursor alone first goes on depositing at 400 °C in rev-vdW-DF2.", "rev-vdW-DF2": 0.0, "r²SCAN+rVV10": 0.0, "optB88-vdW": 0.0, "RPBE": 0.0}, {"member": "ZrCpCl3", "note": "The precursor's carbon has no sink in the model's main runs, so any that stays shuts the face, and limits the growth by assumption. A lack of deposition by the precursor alone, or a window's upper end, is therefore no sign that it's stable. In the other limit, if its carbon can also become graphite with no barrier, which may be too easy, the precursor alone first goes on depositing at 450 °C in rev-vdW-DF2.", "rev-vdW-DF2": 0.0, "r²SCAN+rVV10": 0.0, "optB88-vdW": 0.0, "RPBE": 0.0}, {"member": "ZrF4", "note": "With shared crowding, 0 K. In rev-vdW-DF2 ZrF4's dose is over 10,000 times its vapour pressure at 50 to 225 °C, so it would probably just condense there. The model doesn't let it, so any growth there may be false.", "RPBE": 0.0}, {"member": "ZrI4", "note": "With shared crowding, 50 K. ", "r²SCAN+rVV10": 0.0, "RPBE": 0.0}]}]}